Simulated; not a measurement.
{"formula": "K3PbIrO6", "space_group": "R-3c", "property": "Bader charges", "method": {"name": "r²SCAN, with Bader's analysis of the density", "program": "our DFT code", "known_error": "In our tests on over 100 crystals, our DFT code's and VASP's mean charges of an element differed by 0.01 e in the median, and by about 0.3 e at most, in perchlorates, where our DFT code's match a calculation with all the electrons."}, "notes": ["A Bader charge is not an oxidation state: in a salt it's usually smaller, and in an alloy it also counts how the atoms share the space.", "Our own script averages the atoms' charges, and gives any maximum of the density on a bond between two like atoms of a non-metal or metalloid to those atoms.", "The values leave out spin–orbit coupling.", "The remaining notes are on the crystal's structure and ground state.", "The ground state's two gaps alone don't show whether spin–orbit coupling has inverted the bands.", "With spin–orbit coupling a gap in r²SCAN is usually too narrow, unless the bands are inverted, so it needn't be nearer the real one than the gap without.", "The magnetic orders were compared without spin–orbit coupling, which is strong on Ir, and can change which is lowest.", "r²SCAN can choose the wrong magnetic order, or give one to a crystal that really has none."], "caution": "The crystal's structure or ground state is in some doubt; see the notes after the results.", "structure": {"cell": {"a": 10.289, "c": 11.745}, "sites": [["K", "18e", 0.361, 0, 0.25], ["Pb", "6a", 0, 0, 0.25], ["Ir", "6b", 0, 0, 0], ["O", "36f", 0.016, 0.155, 0.395]], "relaxed_in": "r²SCAN", "starting_structure": "a guess, made by putting other elements into another crystal's structure, and relaxing or resizing it with learned potentials"}, "values": {"mean_charges_e": {"K": 0.86, "Pb": 1.74, "Ir": 2.06, "O": -1.06}, "mean_basin_volumes_Å3": {"K": 19.1, "Pb": 19.4, "Ir": 10.9, "O": 15.3}}, "ground_state": {"method": "r²SCAN", "program": "our DFT code", "energy_above_hull_meV_per_atom": 0, "magnetic_order": "antiferromagnetic"}, "notes_on_the_results": {"notes": ["The remaining notes are on the crystal's structure and ground state.", "Without a U, the gap in r²SCAN of a compound with moments on an open d shell can be several times too narrow."]}, "run_times": {"this_property": ["Our DFT code, r²SCAN single point with Bader charges (22 atoms, 112 k-points, spin-polarised): 45 s on 16 vCPUs (Intel Xeon)."]}}